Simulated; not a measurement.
{"property": "nucleation of a metal on a surface: a small cluster, flat against heaped", "metal": "Bi", "atoms": 6, "substrate": "hydroxylated monoclinic HfO₂(-111), with 2.3 terminal OH and 2.3 bridging OH per nm²", "series": ["Bi clusters on hydroxylated monoclinic HfO₂(-111), with 2.3 terminal OH and 2.3 bridging OH per nm², by the number of atoms", "Clusters of 6 atoms on hydroxylated monoclinic HfO₂(-111), with 2.3 terminal OH and 2.3 bridging OH per nm², by the metal", "Clusters of 6 Bi atoms, by the substrate"], "slab": "The slab was cut from the bulk crystal, with 3 trilayers, of which the lowest is held. Water was split on it, at places that were sought with the learned potential PET-MAD and ranked in r²SCAN+rVV10. Its back has the same ending, which is held too. Its cell has 126 atoms. A terminal OH can lean over to bridge two Hf at almost no change of energy, so an adsorbate can move it. On the like face of ZrO₂ every OH is bridging.", "method": "Plane-wave PAW DFT, with a dipole correction, a 2×2 k-mesh and 0.03 eV of Gaussian smearing, from which the energies are extrapolated to none. r²SCAN+rVV10 (cutoff 570 eV) chose the structures. PBEsol (510 eV) and rev-vdW-DF2 (510 eV) relaxed those again wherever they give a value, with no wider search. All are on r²SCAN+rVV10's lattice. HSE06+D3(BJ) (510 eV) gives single points on r²SCAN+rVV10's structures. In the DFT code each final energy had a search for lower electronic states with collinear spins, which doesn't try every magnetic order. There is no spin–orbit, zero-point or thermal term, and no vibrations were calculated. The free atom is in each method's lowest state, which needn't be the real atom's.", "search": "The learned potentials PET-MAD-S v1.6.0 and PET-OMat-S v1.0.0 (with D3) and a third one relaxed 550 random, grown and altered starts, and any that split or came within 4.3 Å of its periodic image was dropped. r²SCAN+rVV10 at 450 eV on a 1×1 k-mesh shifted off Γ began to relax 20 of their low structures, and went on with 8, of which 3 had the full settings. A potential also chose some of the relaxations' steps, but every structure here ends on DFT's own forces (at most 0.06 eV/Å, or 0.08 in the other relaxed methods).", "definitions": "A cluster is heaped if an atom sits on top of others, or stands over 1.2 Å above one and clearly further from the slab, so an upright one counts. Any other is called flat, and can be tilted, puckered or even three-dimensional. Either may be a saddle. One under which a bond of the slab has parted counts apart, as reacted. Reactions, alloying and defects weren't searched for. But for their difference, the energies are of the lower of flat and heaped, and a positive binding is a gain.", "known_errors": "This method missed our own marks against measurements. In r²SCAN+rVV10, dimers' binding on metals had a median error of 47% (0.09 eV; always guessing the measured median gives 34%), too strong in 6 of 14, with the right sign in 10 of 11 changes over 0.1 eV. Lone atoms' binding, nearly all on metals, had a median error of 26% (0.53 eV; always guessing the measured median gives 15%), too strong in 21 of 26, with the right sign in 48 of 62 changes over 0.1 eV. Whether the flat cluster of six is the lower gave the observed wetting in 50 of 59 pairs, and wrongly said 'wets' in 9 and 'does not wet' in 0, while guessing that metals alone are wetted gets 50. No nitride, silica or passivated face was among these. A search of twice the effort from another seed, on 25 random pairs of this sort, ended over 0.1 eV lower for 8 of 129 structures and as much higher for 1 (by at most 1.2 eV, or 11% of that one's binding against free atoms). It found 6 forms that the first hadn't, and missed 3. With a denser mesh (and a metal one layer thicker) or a wider sheet, the binding per atom of 12 clusters of four against free atoms moved by at most 0.09 eV (2%). Heaped less flat moved by at most 0.11 eV (10% of its mean size), but for one case whose new search missed the lowest heap, by 2.0 eV.", "energies_eV": {"heaped less flat, for the whole cluster (positive if flat is lower)": {"r²SCAN+rVV10": -1.48, "PBEsol": -1.73, "rev-vdW-DF2": -1.46, "HSE06+D3(BJ)": -1.35}, "binding per atom, against lone adatoms": {"r²SCAN+rVV10": 1.47, "PBEsol": 1.76, "rev-vdW-DF2": 1.57, "HSE06+D3(BJ)": 1.46}, "binding of the last atom, against a lone adatom": {"r²SCAN+rVV10": 1.74, "PBEsol": 2.22, "rev-vdW-DF2": 1.92}, "binding per atom, against free atoms": {"r²SCAN+rVV10": 2.14, "PBEsol": 2.48, "rev-vdW-DF2": 2.38, "HSE06+D3(BJ)": 2.35}, "binding against two clusters, of 4 and 2 atoms": {"r²SCAN+rVV10": 0.66, "PBEsol": 1.0, "rev-vdW-DF2": 0.74, "HSE06+D3(BJ)": 0.69}, "binding against two clusters, of 3 and 3 atoms": {"r²SCAN+rVV10": 1.55, "PBEsol": 2.03, "rev-vdW-DF2": 1.73}}, "agreement_on_the_sign": {"heaped less flat, for the whole cluster (positive if flat is lower)": "all 4 methods agree", "binding per atom, against lone adatoms": "all 4 methods agree"}, "structures_in_r²SCAN+rVV10": {"surface_cell_ang": [[11.87, 0.0], [-4.94, 11.03]], "flat": {"shape": "planar", "raised_atoms": 0, "distances_between_neighbours_ang": [2.9, 2.9, 2.9, 2.92, 3.04, 3.14, 3.18], "each_atom's_nearest_in_the_slab_ang": ["O 2.74, H 2.96", "O 2.36", "O 2.40", "Hf 3.25", "H 2.84", "O 3.09, H 3.31, Hf 3.38"], "heights_over_the_clean_slab's_highest_atom_but_H_ang": [1.86, 2.18, 2.16, 1.65, 1.68, 1.56], "largest_move_of_a_slab_atom_but_H_ang": 0.23, "bader_charge_e": 0.33, "atoms'_Hirshfeld_moments_muB": [0.0, 0.0, 0.0, 0.0, 0.0, 0.0], "moment_of_the_cell_muB": 0.0, "highest_filled_and_lowest_empty_level_on_the_mesh_from_the_vacuum_eV": [-4.36, -3.44], "binding_within_the_cluster_lifted_off_and_frozen_eV": 9.0, "binding_of_that_frozen_cluster_to_the_slab_eV": 2.38, "distance_to_its_periodic_image_ang": 4.7, "atoms_from_its_middle_ang": ["Bi 0.77 1.17 0.01", "Bi 1.16 -3.01 0.33", "Bi 1.66 4.17 0.31", "Bi -1.36 -4.38 -0.19", "Bi -1.16 -1.34 -0.17", "Bi -1.07 3.39 -0.29"], "nearest_slab_atoms_ang": ["O 2.30 -3.02 -1.74", "O 2.88 4.26 -1.75", "O 1.58 1.91 -2.50", "H 3.24 -3.08 -1.50", "H 3.80 4.20 -1.46", "H -2.76 0.73 -1.27", "H 2.13 2.65 -2.16", "H 1.42 -4.86 -1.99", "O -1.28 4.66 -3.10", "Hf -0.87 -4.60 -3.40", "O -1.96 -2.75 -3.11", "Hf -0.22 2.75 -3.50"]}, "heaped": {"shape": "three-dimensional", "raised_atoms": 4, "distances_between_neighbours_ang": [3.0, 3.0, 3.0, 3.01, 3.01, 3.02, 3.03, 3.05, 3.07], "each_atom's_nearest_in_the_slab_ang": ["H 4.60", "H 3.24", "H 3.10, O 3.27, Hf 3.36", "O 2.97, O 3.18, Hf 3.33", "H 5.73", "H 3.94"], "heights_over_the_clean_slab's_highest_atom_but_H_ang": [4.15, 2.66, 1.6, 1.33, 5.28, 3.94], "largest_move_of_a_slab_atom_but_H_ang": 0.1, "bader_charge_e": 0.18, "atoms'_Hirshfeld_moments_muB": [0.0, 0.0, 0.0, 0.0, 0.0, 0.0], "moment_of_the_cell_muB": 0.0, "highest_filled_and_lowest_empty_level_on_the_mesh_from_the_vacuum_eV": [-4.83, -3.2], "binding_within_the_cluster_lifted_off_and_frozen_eV": 11.53, "binding_of_that_frozen_cluster_to_the_slab_eV": 1.32, "distance_to_its_periodic_image_ang": 7.8, "atoms_from_its_middle_ang": ["Bi 0.75 -1.94 0.99", "Bi -2.08 1.05 -0.50", "Bi -0.85 -1.47 -1.56", "Bi 0.64 1.12 -1.83", "Bi -0.57 0.52 2.12", "Bi 2.12 0.72 0.78"], "nearest_slab_atoms_ang": ["O 3.04 -0.05 -3.12", "H -2.48 -3.88 -2.63", "O -1.09 0.23 -4.35", "H -1.82 3.47 -2.63", "Hf 0.17 1.77 -5.06", "H -3.38 2.02 -3.42", "Hf 0.02 -1.66 -4.80"]}}, "states_in_HSE06+D3(BJ)": {"flat": {"moment_of_the_cell_muB": 0.0, "highest_filled_and_lowest_empty_level_on_the_mesh_from_the_vacuum_eV": [-4.46, -3.25]}, "heaped": {"moment_of_the_cell_muB": 0.0, "highest_filled_and_lowest_empty_level_on_the_mesh_from_the_vacuum_eV": [-5.01, -3.02]}, "clean slab": {"band_edges_from_the_vacuum_on_a_2x2_mesh_through_Gamma_eV": [-7.74, -1.76]}, "D3's_part_of_heaped_less_flat_which_can_jump_with_coordination_eV": 0.82}, "lone_adatom": {"binding_against_the_free_atom_eV": {"r²SCAN+rVV10": 0.67, "PBEsol": 0.73, "rev-vdW-DF2": 0.81, "HSE06+D3(BJ)": 0.9}, "in_r²SCAN+rVV10": {"each_atom's_nearest_in_the_slab_ang": ["O 2.27"], "heights_over_the_clean_slab's_highest_atom_but_H_ang": [1.2], "largest_move_of_a_slab_atom_but_H_ang": 0.41, "bader_charge_e": 0.11, "atoms'_Hirshfeld_moments_muB": [0.9], "moment_of_the_cell_muB": 1.0, "highest_filled_and_lowest_empty_level_on_the_mesh_from_the_vacuum_eV": [-4.52, -3.11]}}, "free_atom's_unpaired_electrons": {"r²SCAN+rVV10": 3.0, "PBEsol": 3.0, "rev-vdW-DF2": 3.0, "HSE06+D3(BJ)": 3.0}, "clean_slab_in_r²SCAN+rVV10": {"band_edges_from_the_vacuum_on_a_2x2_mesh_through_Gamma_eV": [-7.01, -2.15]}, "other_runs": "Those of the lone adatom, the clean slab and the other references are in this pair's record of two atoms, and each smaller cluster's in its own.", "run_times": ["relaxations with a learned potential, and not DFT, 5 runs (132 atoms): 2 to 35 s each on one shared H100.", "search for a cluster's structures on the learned potential PET-MAD-S v1.6.0 (132 atoms): 991 s on 8 vCPUs (AMD EPYC).", "search for a cluster's structures on the learned potential PET-OMat-S v1.0.0 (132 atoms): 1,118 s on 8 vCPUs (AMD EPYC).", "r²SCAN+rVV10 points of a first look at a cluster, in the DFT code, 6 runs (132 atoms): 13 to 18 s each on one H100.", "r²SCAN+rVV10 points of a first look at a cluster (first steps chosen on PET-MAD-S v1.6.0, corrected to them), in the DFT code, 7 runs (132 atoms): 22 to 27 s each on one H100.", "r²SCAN+rVV10 points of a first look at a cluster (first steps chosen on PET-OMat-S v1.0.0, corrected to them), in the DFT code, 6 runs (132 atoms): 22 to 30 s each on one H100.", "relaxation of a cluster on the slab, with no result as it stopped with an error: 4 s on one H100.", "r²SCAN+rVV10 points of a first look at a cluster, in the DFT code (132 atoms): 366 s on 8 vCPUs (AMD EPYC 9755).", "r²SCAN+rVV10 points that relax a cluster, in the DFT code, 4 runs (132 atoms): 11 to 15 s each on one H100.", "r²SCAN+rVV10 points that relax a cluster (first steps chosen on PET-MAD-S v1.6.0, corrected to them), in the DFT code, 2 runs (132 atoms): 23 to 31 s each on one H100.", "r²SCAN+rVV10 points that relax a cluster (first steps chosen on PET-OMat-S v1.0.0, corrected to them), in the DFT code, 2 runs (132 atoms): 24 to 39 s each on one H100.", "r²SCAN+rVV10 points that relax a cluster, with the search for lower states, in the DFT code, 3 runs (132 atoms): 47 to 51 s each on one H100.", "PBEsol points that relax a cluster, with the search for lower states, in the DFT code, 2 runs (132 atoms): 20 to 33 s each on one H100.", "rev-vdW-DF2 points that relax a cluster, with the search for lower states, in the DFT code, 2 runs (132 atoms): 34 to 36 s each on one H100.", "HSE06+D3(BJ) single point of a cluster on its slab, with the search for lower states, in the DFT code, 2 runs (132 atoms): 112 to 124 s each on one H100.", "r²SCAN+rVV10 single points of a cluster lifted off its slab, with the search for lower states, in the DFT code, 2 runs (6 atoms): 19 to 20 s each on one H100."]}